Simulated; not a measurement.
{"formula": "BaRh4S8", "space_group": "C2/m", "property": "effective masses", "method": {"name": "r²SCAN without spin–orbit coupling or phonons, as the bare bands' conductivity masses, averaged over each edge's carriers at 300 K", "program": "The DFT code and BoltzTraP2 26.3.1", "known_error": "We have no test on the edges of a gap that may lie between d levels, whose masses depend strongly on the functional."}, "notes": ["A carrier's mass is the harmonic mean over directions.", "The distance to the next band is the least at one k-point, among the states within 0.1 eV of the edge.", "Coordinates of k are in the reciprocal axes of the conventional cell."], "values": {"electron_mass_mₑ": 1.0, "electron_masses_by_direction_mₑ": {"at 8° from c": 0.61, "along b": 1.0, "at 8° from the normal to the bc plane": 3.8}, "electron_density_of_states_mass_mₑ": 1.9, "effective_density_of_conduction_states_at_300_K_per_cm3": 6.8e+19, "conduction_bottom_at": "near k = (0.06, 0.37, −0.49)", "distance_to_the_next_conduction_band_eV": 0.26, "hole_mass_mₑ": 2.1, "hole_masses_by_direction_mₑ": {"at 2° from [10−1]": 1.6, "at 21° from [101]": 2.3, "along b": 2.7}, "hole_density_of_states_mass_mₑ": 2.4, "effective_density_of_valence_states_at_300_K_per_cm3": 9.1e+19, "valence_top_at": "zone-boundary point k = (1, 0, 0)", "distance_to_the_next_valence_band_eV": 0.02}, "structure": {"cell": {"a": 15.266, "b": 3.617, "c": 10.993, "beta": 128.45}, "sites": [["Ba", "2a", 0, 0, 0], ["Rh", "4i", 0.1315, 0, 0.4636], ["Rh", "4i", 0.3361, 0, 0.1803], ["S", "4i", 0.0475, 0, 0.7627], ["S", "4i", 0.2963, 0, 0.9303], ["S", "4i", 0.3343, 0, 0.6518], ["S", "4i", 0.3998, 0, 0.4323]], "relaxed_in": "r²SCAN", "starting_structure": "a guess, made by putting other elements into another crystal's structure, and relaxing or resizing it with learned potentials"}, "ground_state": {"method": "r²SCAN", "program": "dft", "energy_above_hull_meV_per_atom": 0, "magnetic_order": "none"}, "notes_on_the_results": {"notes": ["The remaining notes are on the crystal's structure and ground state.", "At its size, the gap in r²SCAN is typically 20 to 40% too narrow, by our tests, and can be under half the real one."]}, "run_times": {"this_property": ["r²SCAN single point with band energies, 5 runs (13 atoms, 48 k-points): from 7 s (bands at 69 k-points) to 21 s (bands at 320 k-points) on 16 vCPUs (AMD EPYC), summing to 71 s.", "r²SCAN single point with band energies (13 atoms, 48 k-points, bands at 1 k-point): 10 s on 4 vCPUs (AMD EPYC).", "BoltzTraP2, band interpolation and Boltzmann transport (13 atoms, 7 bands, 580 irreducible k-points): 8 s on 4 vCPUs (AMD EPYC).", "Together these used 20 vCPU-minutes."]}}